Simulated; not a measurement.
{"series": "Adsorption of AlCl3 on bare TiO₂ and SrTiO₃, beyond DFT", "what_changes": "the form and face", "about": "These values are gathered from the members' own records, and the series may have further members that aren't given here. A pair of members is compared in the methods that have both. The methods disagree on it if two put it in opposite orders, each by more than any stated margin, and it's otherwise too close to tell if one is within that margin. Signs are counted likewise. A percentage is null where the mean size is within the margin. Agreement between methods doesn't show that they're right.", "quantities": [{"quantity": "adsorption energy, in eV", "methods_and_checks": ["Plane-wave PAW DFT, with one adsorbate in a periodic slab's cell. A learned potential proposed the poses, r²SCAN+rVV10 relaxed the best, and the other functionals took its lowest structure, which they relaxed again on metals and left as it was elsewhere, so another form may be lower in them. Each value is for the lowest structure found in which the adsorbate stays whole, counted from the clean slab and the free adsorbate, and is negative for binding. A member that reacted in every start, or in effect in its lowest structure, is missing. Reactions weren't searched for and no barrier was calculated, so a member with no remark on a lower product may be only metastable too. Members can also differ in their cell, as each one's coverage shows, and unlike surfaces in their slab's thickness and in how fully they're ended. The methods beyond DFT are single points on r²SCAN+rVV10's structures. The RPA takes the whole slab and PBEsol's orbitals, and rSE adds renormalised single excitations. A CCSD(T)-corrected value is RPA+rSE's on the slab, or failing that r²SCAN+rVV10's, plus CCSD(T)'s difference from it on a capped cluster."], "members": [{"member": "bare rutile TiO₂(110)", "note": "0.9 per nm²; Cl bonded to the surface's Ti at 2.42 Å; counted from the monomer, though its vapour can be largely dimers; in r²SCAN+rVV10 its class is unchecked against measurements; in RPA+rSE its class is unchecked against measurements", "RPA+rSE": -3.08, "RPA": -2.21, "r²SCAN+rVV10": -2.61, "rev-vdW-DF2": -2.24, "RPBE-D3": -2.0, "HSE06-D3": -2.83, "ωB97M-V": -2.62}, {"member": "bare anatase TiO₂(101)", "note": "0.9 per nm²; Al bonded to the surface's O at 1.77 Å; counted from the monomer, though its vapour can be largely dimers; in r²SCAN+rVV10 its class is unchecked against measurements; in RPA+rSE its class is unchecked against measurements", "RPA+rSE": -2.92, "RPA": -2.42, "r²SCAN+rVV10": -2.72, "rev-vdW-DF2": -2.36, "RPBE-D3": -2.27, "HSE06-D3": -2.86, "ωB97M-V": -2.73}], "agreement": {"margin": 0.05, "all methods": {"on_each_member's_sign": {"agree": 2, "disagree": 0}, "on_each_pair's_order": {"agree": 0, "disagree": 1}}, "RPA against RPA+rSE": {"on_each_member's_sign": {"agree": 2, "disagree": 0}, "on_each_pair's_order": {"agree": 0, "disagree": 1}, "mean_difference": 0.685, "mean_absolute_difference_as_percent_of_the_mean_size": 22.8, "mean_absolute_difference_in_changes_between_members_as_percent_of_their_mean_size": 231.2}, "r²SCAN+rVV10 against RPA+rSE": {"on_each_member's_sign": {"agree": 2, "disagree": 0}, "on_each_pair's_order": {"agree": 0, "disagree": 1}, "mean_difference": 0.335, "mean_absolute_difference_as_percent_of_the_mean_size": 11.2, "mean_absolute_difference_in_changes_between_members_as_percent_of_their_mean_size": 168.8}, "rev-vdW-DF2 against RPA+rSE": {"on_each_member's_sign": {"agree": 2, "disagree": 0}, "on_each_pair's_order": {"agree": 0, "disagree": 1}, "mean_difference": 0.7, "mean_absolute_difference_as_percent_of_the_mean_size": 23.3, "mean_absolute_difference_in_changes_between_members_as_percent_of_their_mean_size": 175.0}, "RPBE-D3 against RPA+rSE": {"on_each_member's_sign": {"agree": 2, "disagree": 0}, "on_each_pair's_order": {"agree": 0, "disagree": 1}, "mean_difference": 0.865, "mean_absolute_difference_as_percent_of_the_mean_size": 28.8, "mean_absolute_difference_in_changes_between_members_as_percent_of_their_mean_size": 268.7}, "HSE06-D3 against RPA+rSE": {"on_each_member's_sign": {"agree": 2, "disagree": 0}, "on_each_pair's_order": {"agree": 0, "disagree": 0, "too_close_to_tell": 1}, "mean_difference": 0.155, "mean_absolute_difference_as_percent_of_the_mean_size": 5.2, "mean_absolute_difference_in_changes_between_members_as_percent_of_their_mean_size": 118.7}, "ωB97M-V against RPA+rSE": {"on_each_member's_sign": {"agree": 2, "disagree": 0}, "on_each_pair's_order": {"agree": 0, "disagree": 1}, "mean_difference": 0.325, "mean_absolute_difference_as_percent_of_the_mean_size": 10.8, "mean_absolute_difference_in_changes_between_members_as_percent_of_their_mean_size": 168.7}}}]}